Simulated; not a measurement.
{"formula": "ScMg12", "space_group": "I4/mmm", "property": "plasma frequency and Fermi velocity", "method": {"name": "r²SCAN", "program": "The DFT code and BoltzTraP2 26.3.1", "known_error": "In our tests on 28 metals, its plasma frequencies missed the measured ones by 13% in the median and were mostly too high, most of all in the magnets Fe and FeSn, at 1.7 and 2.6 times the measured."}, "notes": ["BoltzTraP2 interpolated the bands from 468 irreducible k-points. The sums over the Fermi surface are at 300 K, without spin–orbit coupling. The plasma frequency is Drude's, unscreened. All electrons are taken to have one mean free path λ, which isn't calculated. Correlations that make electrons heavier are left out."], "values": {"plasma_frequency_eV": 4.46, "rms_fermi_velocity_1e5_m_per_s": 6.66, "resistivity_times_mean_free_path_1e-16_ohm_m2": 17.7, "lowest_plasma_frequency_eV": 4.11, "highest_plasma_frequency_eV": 5.08, "resistivity_times_mean_free_path_along_best_axis_1e-16_ohm_m2": 14.0, "resistivity_times_mean_free_path_along_worst_axis_1e-16_ohm_m2": 20.4}, "structure": {"cell": {"a": 10.18, "c": 5.806}, "sites": [["Sc", "2a", 0, 0, 0], ["Mg", "8f", 0.25, 0.25, 0.25], ["Mg", "8i", 0.3496, 0, 0], ["Mg", "8j", 0.2916, 0.5, 0]], "relaxed_in": "r²SCAN", "starting_structure": "a guess, made by putting other elements into another crystal's structure, and relaxing or resizing it with learned potentials"}, "ground_state": {"method": "r²SCAN", "program": "dft", "energy_above_hull_meV_per_atom": 56, "magnetic_order": "none"}, "notes_on_the_results": {"notes": ["The plasma frequency is 4.11 eV in the ab plane and 5.08 along c, with a root mean square of 4.46. On their own k-mesh, these sums have 0.40 states per eV and atom at the Fermi level.", "The resistivity times λ is 20.4 × 10⁻¹⁶ Ω m² in the ab plane and 14.0 along c, with a harmonic mean of 17.7."]}, "run_times": {"this_property": ["r²SCAN single point with band energies (13 atoms, 160 k-points, bands at 36 k-points): 16 s on 4 vCPUs (AMD EPYC).", "r²SCAN single point with band energies, 6 runs (13 atoms, 160 k-points): from 9 s (bands at 84 k-points) to 20 s (bands at 320 k-points) on 16 vCPUs (AMD EPYC), summing to 86 s.", "BoltzTraP2, band interpolation and Boltzmann transport, 4 runs (13 atoms, 8 bands): from 6 s (195 irreducible k-points) to 7 s (468 irreducible k-points) on 4 vCPUs (Intel Xeon), summing to 27 s.", "Together these used 26 vCPU-minutes."]}}